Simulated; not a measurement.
{"material": "amorphous Si₄₇Y₄₁Al₁₂ oxynitride with 37% N", "family": "silicate, aluminate and oxynitride glasses", "design": {"Al": 12, "Mg": 0, "Sr": 0, "La": 0, "Y": 41, "Sc": 0, "Ta": 0, "Ti": 0, "nitrogen": 37}, "nominal_atomic_percent": {"Si": 19.07, "Y": 16.64, "Al": 4.87, "O": 37.43, "N": 21.98}, "method": "One small cell of this glass, which a learned potential quenched from the melt. r²SCAN in the DFT code relaxed the atoms without spin, in a cell whose volume the potential had set, and HSE06 was run on the result. A gap lies between a cell's highest filled and lowest empty levels at Γ, so tail and defect states count. The formation energy is from the elements' crystals and O₂ and N₂ molecules, with no correction. The quench is many orders of magnitude faster than any real melt's, and the glass has no hydrogen or pores, so a deposited film may be denser or lighter. This composition may crystallise, unmix or lose nitrogen when it is really melted.", "check_against_measurements": "None of these values has been checked against measurements.", "atoms_in_the_cell": {"Al": 4, "N": 17, "O": 30, "Si": 15, "Y": 13}, "shows_crystalline_order": false, "formation_energy_ev_per_atom": -2.591, "r2scan_gap_ev": 3.733, "hse06_gap_ev": 4.577, "relaxation": {"converged": true, "steps": 8, "energy_change_ev": -0.13, "largest_force_left_ev_per_angstrom": 0.041}, "structure_from_the_learned_potential": {"cubic_cell_side_angstrom": 10.061, "positions_angstrom": {"Al": [[2.985, 7.267, 3.019], [5.733, 6.62, 3.415], [8.006, 6.168, 0.712], [9.303, 3.683, 10.044]], "N": [[0.28, 4.607, 5.364], [10.047, 3.998, 1.718], [1.648, 0.227, 5.714], [9.962, 3.839, 8.231], [4.781, 8.243, 3.503], [7.693, 9.931, 8.907], [3.061, 3.717, 4.189], [2.167, 3.012, 6.553], [2.354, 2.954, 9.249], [4.333, 5.347, 9.357], [10.06, 10.012, 3.313], [0.288, 1.073, 8.009], [5.792, 3.191, 7.822], [5.441, 0.939, 3.506], [9.687, 6.758, 1.2], [5.518, 3.612, 2.543], [5.256, 8.573, 9.629]], "O": [[7.093, 9.109, 1.44], [2.747, 8.158, 1.533], [4.188, 5.867, 2.891], [9.09, 1.948, 0.189], [2.629, 5.764, 5.977], [1.59, 6.029, 2.932], [7.51, 7.243, 9.514], [4.955, 9.806, 5.877], [7.77, 2.555, 3.696], [7.972, 4.025, 6.165], [7.151, 9.076, 4.535], [7.358, 1.435, 6.501], [1.701, 5.588, 0.207], [5.23, 7.047, 7.382], [9.231, 9.2, 6.191], [3.081, 7.576, 8.676], [3.247, 3.891, 1.369], [1.12, 8.442, 7.542], [4.818, 1.587, 9.98], [10.028, 9.712, 0.316], [3.488, 0.643, 7.962], [7.765, 4.54, 0.086], [2.048, 8.199, 4.314], [9.081, 6.216, 7.065], [6.14, 6.048, 5.043], [5.705, 3.043, 5.202], [8.867, 6.887, 4.4], [2.539, 0.551, 0.446], [7.131, 6.278, 2.315], [2.54, 0.667, 3.258]], "Si": [[0.739, 5.528, 1.633], [3.262, 1.464, 9.379], [6.116, 2.487, 3.603], [9.185, 0.59, 9.308], [6.951, 8.728, 9.91], [2.911, 4.524, 9.943], [1.978, 4.27, 5.417], [1.175, 2.709, 7.909], [6.777, 2.945, 6.509], [1.49, 9.776, 4.094], [5.558, 9.514, 4.322], [9.388, 4.622, 6.839], [4.605, 7.088, 8.964], [0.517, 9.834, 6.903], [3.949, 4.216, 2.833]], "Y": [[4.704, 5.026, 6.535], [5.76, 3.669, 0.084], [3.277, 8.653, 6.804], [1.334, 7.994, 9.961], [8.641, 4.698, 3.657], [8.713, 8.267, 2.639], [0.615, 6.931, 5.578], [4.392, 9.676, 1.568], [3.429, 1.679, 5.179], [8.534, 0.748, 4.793], [7.455, 7.464, 6.231], [5.804, 0.72, 8.034], [0.849, 1.379, 1.662]]}}, "structure_relaxed_by_dft": {"cubic_cell_side_angstrom": 10.061, "positions_angstrom": {"Al": [[2.963, 7.254, 2.99], [5.72, 6.627, 3.411], [7.986, 6.16, 0.712], [9.296, 3.67, 10.043]], "N": [[0.262, 4.595, 5.357], [0.03, 3.953, 1.701], [1.678, 0.208, 5.721], [9.962, 3.833, 8.233], [4.757, 8.256, 3.482], [7.684, 9.939, 8.936], [2.992, 3.671, 4.112], [2.161, 3.011, 6.537], [2.367, 2.964, 9.221], [4.313, 5.364, 9.287], [10.058, 10.051, 3.324], [0.288, 1.079, 8.018], [5.821, 3.193, 7.861], [5.554, 0.932, 3.558], [9.677, 6.722, 1.216], [5.514, 3.601, 2.555], [5.259, 8.556, 9.671]], "O": [[7.117, 9.101, 1.449], [2.763, 8.139, 1.491], [4.176, 5.862, 2.895], [9.099, 1.937, 0.187], [2.629, 5.721, 5.927], [1.594, 6.002, 2.899], [7.521, 7.246, 9.518], [4.944, 9.827, 5.881], [7.784, 2.625, 3.733], [7.93, 4.102, 6.212], [7.115, 8.976, 4.572], [7.384, 1.485, 6.501], [1.698, 5.585, 0.175], [5.269, 7.049, 7.404], [9.232, 9.236, 6.174], [3.078, 7.587, 8.651], [3.341, 3.912, 1.303], [1.103, 8.467, 7.558], [4.823, 1.6, 9.99], [10.022, 9.695, 0.32], [3.504, 0.654, 7.987], [7.752, 4.523, 0.113], [2.004, 8.187, 4.267], [9.126, 6.225, 7.097], [6.124, 6.055, 5.047], [5.688, 3.068, 5.241], [8.88, 6.875, 4.401], [2.54, 0.581, 0.458], [7.13, 6.293, 2.323], [2.58, 0.63, 3.267]], "Si": [[0.742, 5.497, 1.607], [3.273, 1.478, 9.395], [6.13, 2.518, 3.642], [9.189, 0.584, 9.314], [6.957, 8.72, 9.928], [2.906, 4.532, 9.91], [1.963, 4.238, 5.375], [1.176, 2.707, 7.9], [6.78, 2.98, 6.528], [1.49, 9.778, 4.095], [5.549, 9.491, 4.338], [9.385, 4.624, 6.844], [4.6, 7.114, 8.961], [0.511, 9.855, 6.894], [3.949, 4.213, 2.821]], "Y": [[4.671, 5.021, 6.651], [5.727, 3.687, 0.089], [3.251, 8.709, 6.83], [1.321, 7.976, 9.93], [8.655, 4.721, 3.645], [8.745, 8.256, 2.612], [0.623, 6.914, 5.58], [4.395, 9.674, 1.567], [3.436, 1.685, 5.183], [8.407, 0.699, 4.744], [7.456, 7.391, 6.222], [5.832, 0.762, 8.025], [0.842, 1.396, 1.672]]}}, "run_times": ["a learned potential's quench at 7 K/ps in LAMMPS, 4 melts to a run, 4 runs (399 to 402 atoms): 4,879 to 5,481 s each on 4 vCPUs (AMD EPYC).", "a learned potential's quench of 6 small cells in LAMMPS (79 atoms): 262 s on 4 vCPUs (AMD EPYC).", "r²SCAN relaxation, 6 runs (79 to 81 atoms): 24 to 118 s each on 16 vCPUs (AMD EPYC, Intel Xeon).", "r²SCAN single point, 6 runs (79 to 81 atoms): 7 to 13 s each on 16 vCPUs (AMD EPYC, Intel Xeon).", "HSE06 single point, 6 runs (79 to 81 atoms): 13 to 30 s each on 16 vCPUs (AMD EPYC, Intel Xeon)."]}